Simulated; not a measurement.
{"material": "P4/mbm V₃B₂(100) on R-3m Bi₂Te₃(0001)", "family": "metals on semiconductors and insulators", "design": {"substrate": "Bi2Te3", "film": "V3B2", "fit": 1}, "method": "One abrupt interface between two stoichiometric slabs in vacuum, at 0 K, with the film strained to the substrate. Indices are on the axes of each space group's standard setting. Each crystal was relaxed beforehand in r²SCAN+rVV10 in VASP. The learned potential PET-MAD ranked its faces and endings, and with D3 chose the arrangement, and but for magnetic metals and some other magnets set the film's thinning and inner displacements and each slab's far face, which DFT holds as they are. r²SCAN+rVV10 in our DFT code (PAW, 480 eV, dipole correction) relaxed up to 6 Å on each side of the interface, and the same atoms of each slab alone, for up to three pairs of endings. The values are those of the pair with the highest work of separation less the cost of its two cuts, which is the potential's less what the bare slabs gain in DFT. Band edges are those of the unstrained bulk crystals in HSE06, plus any spin–orbit shift, lined up by the atoms' potentials in each slab's middle, and followed to the interface along any field there. The spin–orbit shifts of Bi₂Te₃ are HSE06's own, on that build. They're how far the whole zone's edges move, against the mean potential, when the coupling is turned on.", "check_against_measurements": {"summary": "The barriers were compared with published measurements on 249 pairs, whatever face was measured and with a pair's two barriers related by its measured gap, and were 0.45 eV off for electrons and 0.53 for holes (root mean square), with the largest misses on wide gaps. Their differences between two substrates under one metal beat predicting none, though for electrons only narrowly without the gaps of over 5 eV, but those between two metals on one substrate didn't: they were 0.44 eV off against 0.38, though 70% of those measured at 0.2 eV or more had the right sign. The works were compared with those of 62 pairs, mostly from liquid drops on ceramics or glass and then raised by 28% (the median by which the solid metals' calculated surface energies exceed their liquids' measured surface tensions), and were 0.76 J/m² too high on average, most of all on nitrides, SiC and diamond, and their differences were worse than predicting none (1.04 against 0.54 J/m²). The dipole is unchecked. Where two metals' barriers were calculated to differ by 0.65 eV or more, the measured difference was typically a third of that, so a ranking of metals is the calculation's, and may not hold in real contacts. The 25 electron barriers that were calculated at 0.6 eV or less, with 1.5 eV or more for holes, were 0.5 eV too low on average. About a fifth of the library was added after this comparison: most of its magnets, ordered alloys and semimetals, every crystal of over 24 atoms, and those with Pr, Nd or a noble gas. Eleven electron barriers with those metals, seven of them Cr's, were then 0.77 eV off, or 0.43 without Cr on BN, which was 2.2 eV too low. Three more were stopped unfinished.", "properties": {"electron barrier": {"bar": "missed, with an error in a change of substrate of 0.63 eV, against a bar of 0.40 and 1.31 for predicting no change", "least_change_taken_as_resolved": "0.65 eV"}, "hole barrier": {"bar": "missed, with an error in a change of substrate of 0.80 eV, against a bar of 0.40 and 1.71 for predicting no change", "least_change_taken_as_resolved": "0.8 eV"}}, "failed": {"a barrier's change between two metals on one substrate": "an error of 0.44 eV, against a bar of 0.40 and 0.38 for predicting no change", "work of separation": "an error in a change of 1.04 J/m², against a bar of 0.45 and 0.54 for predicting no change"}}, "known_limit": "Against measurements of liquid metals on crystals with a gap, this method's works of separation did worse than predicting no change. They are those of ideal, clean faces, and can be many times the measured ones, above all on diamond, SiC and nitrides. Our DFT code often warns that a k-mesh, which is shifted off Γ, lacks the crystal's symmetry. For 107 bulk crystals with that warning, the HSE06 gaps were within 0.1 eV of VASP's. Its effect on the slabs is untested.", "warnings": ["Nothing tests how far the two crystals would react in time, or whether this interface could be grown. Other faces, endings or oxygen contents can give very different values."], "caution": "Some of these results are doubtful; see the notes after them.", "substrate": {"formula": "Bi2Te3", "space_group": "R-3m", "lattice_lengths_A": [4.393, 4.393, 31.582], "face": "(0001)", "cells_in_the_ending": 1, "outer_planes_before_relaxing": "Te, Bi at 1.7 Å", "on_the_relaxed_bare_face": "each element's outermost atom lies at a depth of 0.0 Å for Te and 1.7 Å for Bi", "hse06_gap_eV": 0.08, "r2scan_rvv10_gap_without_spin_orbit_coupling_eV": 0.72, "spin_orbit_coupling_included": true, "bare_ionisation_energy_eV": 5.3, "bare_electron_affinity_eV": 5.21}, "film": {"formula": "V3B2", "space_group": "P4/mbm", "lattice_lengths_A": [5.698, 5.698, 3.003], "face": "(100)", "cells_in_the_ending": 1, "outer_planes_before_relaxing": "V, B at 0.6 Å, V at 1.0 Å, V at 1.8 Å", "on_the_relaxed_bare_face": "each element's outermost atom lies at a depth of 0.0 Å for V and 0.7 Å for B", "note": "The lattice lengths are the unstrained crystal's, and the bare levels the strained film's.", "bare_work_function_eV": 3.68}, "fit": "6 cells of V₃B₂(100) on 6 of Bi₂Te₃(0001), with [001] along [1-210], in 100.3 Å² and 210 atoms; the film is strained by +2.4% and −4.6% in the plane and +0.7% along its normal", "values": {"electron_barrier_eV": null, "hole_barrier_eV": null, "work_of_separation_J_per_m2": 2.01, "shortest_distance_across_A": 2.23, "interface_dipole_eV": null}, "standard_errors": {"electron_barrier_eV": null, "hole_barrier_eV": null, "interface_dipole_eV": null}, "definitions": {"electron_barrier_eV": "The substrate's conduction edge less the Fermi level.", "hole_barrier_eV": "The Fermi level less the substrate's valence edge.", "work_of_separation_J_per_m2": "The energy to part the interface into two relaxed slabs, with the film still strained.", "shortest_distance_across_A": "The shortest distance between an atom of the substrate and one of the film.", "interface_dipole_eV": "How far joining raises the film's levels against the substrate's, from where a common vacuum level puts them.", "standard_errors": "Rough allowances for tied endings, a field in a slab, charge in r²SCAN's bands or a semimetal's gap on the k-mesh. They aren't statistical, and leave out the method's own error."}, "search": ["the learned potential PET-MAD, with D3's dispersion, relaxed 48 placings of 3 pairs of endings, and has a work of separation of 2.16 J/m² for this one", "Bi₂Te₃ ends, before relaxing and in one cell of its face, in Te, Bi at 1.7 Å", "V₃B₂ ends, before relaxing and in one cell of its face, in V, B at 0.6 Å, V at 1.0 Å, V at 1.8 Å"], "other_endings": null, "bonding": "shortest distance across 2.23 Å (B–Te, the film's atom first); contacts within 1.17 times their covalent radii and 0.7 Å of both atoms' shortest: B–Te 5.0 per nm² at 2.23–2.39 Å, V–Te 17.0 per nm² at 2.61–2.89 Å, V–Bi 7.0 per nm² at 2.90–3.27 Å", "structure": {"cell_A": [[-8.786, 0.0, 0.0], [2.197, -11.414, 0.0], [0.0, 0.0, 56.0]], "symbols": "Te Bi Te Bi Te Te Bi Te Bi Te Te Bi Te Bi Te Te Bi Te Bi Te Te Bi Te Bi Te Te Bi Te Bi Te Te Bi Te Bi Te Te Bi Te Bi Te Te Bi Te Bi Te Te Bi Te Bi Te Te Bi Te Bi Te Te Bi Te Bi Te Te Bi Te Bi Te Te Bi Te Bi Te Te Bi Te Bi Te Te Bi Te Bi Te Te Bi Te Bi Te Te Bi Te Bi Te B V V B V B V V B V B V V B V B V V B V B V V B V B V V B V B V V B V B V V B V B V V B V B V V B V B V V B V B V V B V B V V B V B V V B V B V V B V B V V B V B V V B V B V V B V B V V B V B V V B V B V V B V B V V B V B V V B V B V V B V", "substrate_atoms": 90, "positions_from_the_learned_potential_A": [[-4.39, -7.6, 7.29], [-2.19, -6.34, 9.0], [-4.39, -5.07, 11.07], [-4.39, -7.61, 13.1], [-2.2, -6.34, 14.82], [-4.39, -5.07, 17.83], [-2.2, -3.8, 19.55], [-2.2, -6.34, 21.59], [-4.39, -5.07, 23.63], [-2.2, -3.8, 25.35], [-2.2, -6.34, 28.36], [-4.39, -5.07, 30.08], [-4.37, -7.66, 32.12], [-1.8, -6.32, 35.86], [-4.63, -5.02, 35.74], [-6.58, -3.8, 7.29], [-4.39, -2.53, 9.0], [-6.59, -1.26, 11.07], [-6.59, -3.8, 13.1], [-4.39, -2.54, 14.82], [-6.59, -1.27, 17.83], [-4.39, -0.0, 19.55], [-4.39, -2.54, 21.59], [-6.59, -1.27, 23.63], [-4.39, -0.0, 25.35], [-4.39, -2.54, 28.36], [-6.59, -1.27, 30.08], [-6.6, -3.79, 32.2], [-4.31, -2.46, 33.66], [-6.28, -1.95, 36.92], [0.01, -7.6, 7.29], [-6.58, -6.34, 9.0], [0.0, -5.07, 11.07], [0.0, -7.61, 13.1], [-6.59, -6.34, 14.82], [0.0, -5.07, 17.83], [-6.59, -3.8, 19.55], [-6.59, -6.34, 21.59], [0.0, -5.07, 23.63], [-6.59, -3.8, 25.35], [-6.59, -6.34, 28.36], [-0.0, -5.07, 30.08], [-0.05, -7.64, 32.1], [-6.59, -6.49, 33.58], [0.63, -4.51, 35.83], [-2.19, -3.8, 7.29], [0.01, -2.53, 9.0], [-2.19, -1.26, 11.07], [-2.2, -3.8, 13.1], [-0.0, -2.54, 14.82], [-2.2, -1.27, 17.83], [-0.0, -0.0, 19.55], [-0.0, -2.54, 21.59], [-2.2, -1.27, 23.63], [-0.0, -0.0, 25.35], [0.0, -2.54, 28.36], [-2.2, -1.27, 30.08], [-2.19, -3.84, 32.22], [-0.11, -1.51, 34.36], [-2.81, -2.05, 36.93], [-2.19, -11.41, 7.29], [0.01, -10.14, 9.0], [-2.19, -8.87, 11.07], [-2.2, -11.41, 13.1], [-0.0, -10.15, 14.82], [-2.2, -8.88, 17.83], [-0.0, -7.61, 19.55], [-0.0, -10.15, 21.59], [-2.2, -8.88, 23.63], [-0.0, -7.61, 25.35], [0.0, -10.15, 28.36], [-2.2, -8.88, 30.08], [-2.23, -11.36, 32.12], [0.61, -10.46, 35.45], [-2.2, -9.19, 37.14], [-6.58, -11.41, 7.29], [-4.39, -10.14, 9.0], [-6.59, -8.87, 11.07], [-6.59, -11.41, 13.1], [-4.39, -10.15, 14.82], [-6.59, -8.88, 17.83], [-4.39, -7.61, 19.55], [-4.39, -10.15, 21.59], [-6.59, -8.88, 23.63], [-4.39, -7.61, 25.35], [-4.39, -10.15, 28.36], [-6.59, -8.88, 30.08], [2.19, -11.41, 31.89], [-5.12, -10.47, 35.42], [-6.48, -7.77, 36.95], [-6.05, -1.92, 48.71], [-4.65, -3.42, 48.46], [-4.51, -0.62, 47.76], [-6.22, -4.67, 47.31], [-6.09, -2.49, 46.65], [-5.95, -0.28, 46.1], [-4.75, -4.34, 45.64], [-4.58, -1.47, 44.85], [-6.13, -3.13, 44.45], [-3.72, -11.06, 43.83], [-6.06, -1.86, 43.19], [-4.69, -3.52, 42.81], [-4.51, -0.66, 41.98], [-6.24, -4.72, 41.6], [-6.09, -2.48, 40.96], [-5.95, -0.29, 40.29], [-4.77, -4.36, 39.94], [-4.55, -1.48, 39.09], [-6.16, -3.18, 38.87], [-3.96, -10.96, 38.08], [-6.41, -7.62, 48.71], [-5.01, -9.13, 48.46], [-4.88, -6.33, 47.76], [-6.59, -10.38, 47.31], [-6.46, -8.2, 46.65], [-6.31, -5.99, 46.1], [-5.12, -10.05, 45.64], [-4.94, -7.17, 44.85], [-6.5, -8.84, 44.45], [-6.28, -5.35, 43.83], [-6.43, -7.57, 43.19], [-5.05, -9.22, 42.81], [-4.88, -6.37, 41.98], [-6.62, -10.42, 41.62], [-6.47, -8.18, 40.96], [-6.32, -5.99, 40.29], [-5.13, -10.06, 39.98], [-4.94, -7.15, 39.14], [-6.53, -8.91, 38.87], [-6.34, -5.21, 37.92], [-3.12, -1.92, 48.71], [-1.72, -3.42, 48.46], [-1.58, -0.62, 47.76], [-3.3, -4.67, 47.31], [-3.16, -2.49, 46.65], [-3.02, -0.28, 46.1], [-1.83, -4.34, 45.64], [-1.65, -1.47, 44.85], [-3.2, -3.13, 44.45], [-0.79, -11.06, 43.83], [-3.14, -1.86, 43.19], [-1.76, -3.51, 42.82], [-1.58, -0.65, 42.01], [-3.33, -4.72, 41.6], [-3.17, -2.48, 40.97], [-3.01, -0.3, 40.29], [-1.84, -4.36, 40.0], [-1.58, -1.52, 39.22], [-3.2, -3.19, 38.88], [-0.57, -11.04, 38.05], [-3.48, -7.62, 48.71], [-2.09, -9.13, 48.46], [-1.95, -6.33, 47.76], [-3.66, -10.38, 47.31], [-3.53, -8.2, 46.65], [-3.39, -5.99, 46.1], [-2.19, -10.05, 45.64], [-2.01, -7.17, 44.85], [-3.57, -8.84, 44.45], [-3.35, -5.35, 43.83], [-3.5, -7.57, 43.19], [-2.13, -9.22, 42.8], [-1.95, -6.37, 41.99], [-3.67, -10.42, 41.6], [-3.52, -8.19, 40.98], [-3.39, -6.0, 40.29], [-2.2, -10.07, 39.92], [-2.01, -7.17, 39.06], [-3.66, -8.84, 38.91], [-3.38, -5.25, 38.06], [-0.19, -1.92, 48.71], [-7.58, -3.42, 48.46], [-7.44, -0.62, 47.76], [-0.37, -4.67, 47.31], [-0.24, -2.49, 46.65], [-0.09, -0.28, 46.1], [-7.68, -4.34, 45.64], [-7.51, -1.47, 44.85], [-0.27, -3.13, 44.45], [-6.64, -11.06, 43.83], [-0.2, -1.86, 43.21], [-7.61, -3.52, 42.82], [-7.43, -0.65, 42.0], [-0.39, -4.72, 41.62], [-0.23, -2.49, 41.04], [-0.09, -0.28, 40.34], [-7.69, -4.36, 39.97], [-7.54, -1.5, 39.21], [-0.28, -3.17, 38.98], [-6.66, -10.99, 37.96], [-0.56, -7.62, 48.71], [0.84, -9.13, 48.46], [0.98, -6.33, 47.76], [-0.73, -10.38, 47.31], [-0.6, -8.2, 46.65], [-0.46, -5.99, 46.1], [0.74, -10.05, 45.64], [0.91, -7.17, 44.85], [-0.64, -8.84, 44.45], [-0.42, -5.35, 43.83], [-0.57, -7.57, 43.19], [0.8, -9.22, 42.81], [0.98, -6.37, 41.99], [-0.76, -10.42, 41.59], [-0.63, -8.19, 40.96], [-0.46, -5.99, 40.31], [0.72, -10.07, 39.95], [0.9, -7.17, 39.15], [-0.6, -8.86, 38.87], [-0.44, -5.16, 38.12]], "relaxed_positions_A": [[-4.39, -7.6, 7.29], [-2.19, -6.34, 9.0], [-4.39, -5.07, 11.07], [-4.39, -7.61, 13.1], [-2.2, -6.34, 14.82], [-4.39, -5.07, 17.83], [-2.2, -3.8, 19.55], [-2.2, -6.34, 21.59], [-4.39, -5.07, 23.63], [-2.2, -3.8, 25.35], [-2.2, -6.34, 28.36], [-4.39, -5.07, 30.08], [-4.37, -7.65, 32.11], [-1.86, -6.37, 35.98], [-4.63, -5.0, 35.74], [-6.58, -3.8, 7.29], [-4.39, -2.53, 9.0], [-6.59, -1.26, 11.07], [-6.59, -3.8, 13.1], [-4.39, -2.54, 14.82], [-6.59, -1.27, 17.83], [-4.39, 0.0, 19.55], [-4.39, -2.54, 21.59], [-6.59, -1.27, 23.63], [-4.39, 0.0, 25.35], [-4.39, -2.54, 28.36], [-6.59, -1.27, 30.08], [-6.6, -3.77, 32.23], [-4.28, -2.43, 33.65], [-6.25, -1.98, 36.99], [0.01, -7.6, 7.29], [-6.58, -6.34, 9.0], [0.0, -5.07, 11.07], [0.0, -7.61, 13.1], [-6.59, -6.34, 14.82], [0.0, -5.07, 17.83], [-6.59, -3.8, 19.55], [-6.59, -6.34, 21.59], [0.0, -5.07, 23.63], [-6.59, -3.8, 25.35], [-6.59, -6.34, 28.36], [0.0, -5.07, 30.08], [-0.05, -7.61, 32.09], [-6.59, -6.47, 33.58], [0.57, -4.54, 35.81], [-2.19, -3.8, 7.29], [0.01, -2.53, 9.0], [-2.19, -1.26, 11.07], [-2.2, -3.8, 13.1], [0.0, -2.54, 14.82], [-2.2, -1.27, 17.83], [0.0, 0.0, 19.55], [0.0, -2.54, 21.59], [-2.2, -1.27, 23.63], [0.0, 0.0, 25.35], [0.0, -2.54, 28.36], [-2.2, -1.27, 30.08], [-2.18, -3.82, 32.24], [-0.13, -1.5, 34.35], [-2.82, -2.03, 36.95], [-2.19, -11.41, 7.29], [0.01, -10.14, 9.0], [-2.19, -8.87, 11.07], [-2.2, -11.41, 13.1], [0.0, -10.15, 14.82], [-2.2, -8.88, 17.83], [0.0, -7.61, 19.55], [0.0, -10.15, 21.59], [-2.2, -8.88, 23.63], [0.0, -7.61, 25.35], [0.0, -10.15, 28.36], [-2.2, -8.88, 30.08], [-2.22, -11.35, 32.16], [0.61, -10.44, 35.45], [-2.21, -9.27, 37.2], [-6.58, -11.41, 7.29], [-4.39, -10.14, 9.0], [-6.59, -8.87, 11.07], [-6.59, -11.41, 13.1], [-4.39, -10.15, 14.82], [-6.59, -8.88, 17.83], [-4.39, -7.61, 19.55], [-4.39, -10.15, 21.59], [-6.59, -8.88, 23.63], [-4.39, -7.61, 25.35], [-4.39, -10.15, 28.36], [-6.59, -8.88, 30.08], [2.19, -11.41, 31.88], [-5.11, -10.5, 35.4], [-6.39, -7.77, 36.98], [-6.04, -1.93, 48.76], [-4.64, -3.44, 48.52], [-4.51, -0.64, 47.82], [-6.22, -4.69, 47.37], [-6.09, -2.51, 46.71], [-5.94, -0.3, 46.16], [-4.75, -4.36, 45.7], [-4.57, -1.48, 44.91], [-6.13, -3.15, 44.51], [-3.71, -11.07, 43.89], [-6.05, -1.87, 43.24], [-4.68, -3.53, 42.86], [-4.5, -0.67, 42.03], [-6.24, -4.73, 41.65], [-6.08, -2.49, 41.0], [-5.93, -0.29, 40.34], [-4.75, -4.36, 40.0], [-4.54, -1.48, 39.14], [-6.14, -3.2, 38.9], [-4.09, -10.95, 38.12], [-6.41, -7.64, 48.76], [-5.01, -9.15, 48.52], [-4.87, -6.35, 47.82], [-6.58, -10.39, 47.37], [-6.45, -8.22, 46.71], [-6.31, -6.0, 46.16], [-5.11, -10.07, 45.7], [-4.94, -7.19, 44.91], [-6.49, -8.85, 44.51], [-6.27, -5.37, 43.89], [-6.42, -7.58, 43.24], [-5.05, -9.24, 42.85], [-4.87, -6.38, 42.04], [-6.61, -10.43, 41.67], [-6.46, -8.2, 40.99], [-6.32, -5.98, 40.34], [-5.12, -10.07, 40.04], [-4.91, -7.14, 39.22], [-6.54, -8.96, 38.86], [-6.42, -5.26, 37.96], [-3.11, -1.93, 48.76], [-1.71, -3.44, 48.52], [-1.58, -0.64, 47.82], [-3.29, -4.69, 47.37], [-3.16, -2.51, 46.71], [-3.01, -0.3, 46.16], [-1.82, -4.36, 45.7], [-1.64, -1.48, 44.91], [-3.2, -3.15, 44.51], [-0.78, -11.07, 43.89], [-3.13, -1.88, 43.24], [-1.75, -3.53, 42.86], [-1.58, -0.67, 42.06], [-3.31, -4.73, 41.66], [-3.16, -2.5, 41.0], [-3.01, -0.3, 40.35], [-1.83, -4.38, 40.03], [-1.56, -1.49, 39.26], [-3.19, -3.24, 38.88], [-0.46, -11.06, 38.08], [-3.48, -7.64, 48.76], [-2.08, -9.15, 48.52], [-1.94, -6.35, 47.82], [-3.66, -10.39, 47.37], [-3.52, -8.22, 46.71], [-3.38, -6.0, 46.16], [-2.19, -10.07, 45.7], [-2.01, -7.19, 44.91], [-3.56, -8.85, 44.51], [-3.34, -5.37, 43.89], [-3.49, -7.58, 43.25], [-2.12, -9.24, 42.86], [-1.94, -6.38, 42.04], [-3.66, -10.43, 41.65], [-3.51, -8.2, 41.04], [-3.37, -6.0, 40.36], [-2.2, -10.08, 39.96], [-1.99, -7.18, 39.15], [-3.66, -8.83, 38.95], [-3.5, -5.32, 38.14], [-0.18, -1.93, 48.76], [-7.57, -3.44, 48.52], [-7.43, -0.64, 47.82], [-0.36, -4.69, 47.37], [-0.23, -2.51, 46.71], [-0.08, -0.3, 46.16], [-7.68, -4.36, 45.7], [-7.5, -1.48, 44.91], [-0.27, -3.15, 44.51], [-6.64, -11.07, 43.89], [-0.2, -1.87, 43.26], [-7.61, -3.53, 42.86], [-7.43, -0.67, 42.06], [-0.38, -4.73, 41.67], [-0.23, -2.5, 41.08], [-0.09, -0.28, 40.4], [-7.69, -4.36, 40.03], [-7.53, -1.47, 39.27], [-0.27, -3.16, 38.97], [-6.65, -11.07, 38.0], [-0.55, -7.64, 48.76], [0.85, -9.15, 48.52], [0.99, -6.35, 47.82], [-0.73, -10.39, 47.37], [-0.6, -8.22, 46.71], [-0.45, -6.0, 46.16], [0.74, -10.07, 45.7], [0.92, -7.19, 44.91], [-0.64, -8.85, 44.51], [-0.42, -5.37, 43.89], [-0.56, -7.58, 43.24], [0.8, -9.23, 42.85], [0.99, -6.38, 42.04], [-0.76, -10.43, 41.64], [-0.62, -8.2, 41.01], [-0.45, -6.0, 40.36], [0.73, -10.08, 40.01], [0.92, -7.16, 39.2], [-0.57, -8.85, 38.89], [-0.39, -5.14, 38.17]], "largest_force_eV_per_A": 0.083}, "notes_on_the_results": {"warnings": ["Spin–orbit coupling may close or invert Bi₂Te₃'s gap, so its edges may be out by a few tenths of an eV.", "The joined cell has rearranged, moving an atom of Bi in Bi₂Te₃ by 1.9 Å, and another search could end elsewhere.", "The crystals have begun to react or mix, and the values include that. These atoms have lost at least half of their shortest bonds to their own crystal, and are bonded to the other: 2 Bi of Bi₂Te₃ (from Te to V).", "The comparison with measurements had no search of the whole zone, and took every spin–orbit shift from r²SCAN, so it doesn't test how the edges of Bi₂Te₃ are found here."], "why_null": "Values of electron_barrier_eV, hole_barrier_eV, interface_dipole_eV and other_endings that aren't known to be sound are left out."}, "run_times": ["structure search with the learned potential PET-MAD and D3 (210 atoms): 681 s on 16 vCPUs (AMD EPYC).", "r²SCAN+rVV10 potentials and edges of a bulk crystal in our DFT code (5 atoms): 7 s on 16 vCPUs (AMD EPYC).", "HSE06 band edges of a bulk crystal in our DFT code (5 atoms): 10 s on 16 vCPUs (AMD EPYC).", "r²SCAN+rVV10 relaxation of a slab in our DFT code, 7 runs (90 to 210 atoms): 40 to 1,588 s each on 16 vCPUs (AMD EPYC, Intel Xeon).", "r²SCAN+rVV10 single point of a slab in our DFT code, 3 runs (210 atoms): 422 to 679 s each on 60 vCPUs (AMD EPYC, Intel Xeon).", "r²SCAN+rVV10 single point of a slab in our DFT code, 4 runs (90 to 120 atoms): 80 to 176 s each on 16 vCPUs (AMD EPYC, Intel Xeon).", "HSE06 band edges of Bi₂Te₃, at listed points and over the zone, in our DFT code (5 atoms): 14 s on 16 vCPUs (AMD EPYC).", "HSE06 band edges of Bi₂Te₃ over the zone, without and with spin–orbit coupling, each started from r²SCAN, in our DFT code (5 atoms): 174 s on 16 vCPUs (Intel Xeon)."]}